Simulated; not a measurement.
{"material": "I4/mmm Ba₂ZrO₄(001) on F-43m AlP(110)", "family": "junctions of semiconductors and insulators", "design": {"substrate": "AlP", "film": "Ba2ZrO4", "fit": 1}, "method": "One abrupt interface between two stoichiometric slabs in vacuum, at 0 K, with the film strained to the substrate. Indices are on the axes of each space group's standard setting. Each crystal was relaxed beforehand in r²SCAN+rVV10 in VASP. The learned potential PET-MAD ranked its faces and endings, and with D3 chose the arrangement, and but for magnetic metals and some other magnets set the film's thinning and inner displacements and each slab's far face, which DFT holds as they are. r²SCAN+rVV10 in our DFT code (PAW, 480 eV, dipole correction) relaxed up to 6 Å on each side of the interface, and the same atoms of each slab alone, for up to three pairs of endings. The values are those of the pair with the highest work of separation less the cost of its two cuts, which is the potential's less what the bare slabs gain in DFT. Band edges are those of the unstrained bulk crystals in HSE06, plus any spin–orbit shift from r²SCAN in VASP, lined up by the atoms' potentials in each slab's middle, and followed to the interface along any field there.", "check_against_measurements": {"summary": "The valence offsets were compared with published measurements on 103 pairs, whatever face was measured, and the conduction offsets on 40, many of them derived from measured gaps. They were 0.91 and 0.93 eV off (root mean square). Half of the valence offsets were within 0.38 eV, but 19 missed by over 1 eV, and the worst by 3.9 eV. Sorted afterwards, those with a face that is said to be made neutral by a partly filled plane, or with a warning of a field, did no better than predicting no change, and those with a gap of over 6 eV were about 1.2 eV off. The work and the dipole are unchecked. About a fifth of the library was added after this comparison: most of its magnets, ordered alloys and semimetals, every crystal of over 24 atoms, and those with Pr, Nd or a noble gas.", "properties": {"valence offset": {"bar": "missed, with a mean error in a change of 0.92 eV, against a bar of 0.35 and 1.76 for predicting no change", "least_change_taken_as_resolved": "0.95 eV"}, "conduction offset": {"bar": "missed, with a mean error in a change of 0.70 eV, against a bar of 0.35 and 1.42 for predicting no change", "least_change_taken_as_resolved": "0.95 eV"}}}, "known_limit": "Our DFT code often warns that a k-mesh, which is shifted off Γ, lacks the crystal's symmetry. For 107 bulk crystals with that warning, the HSE06 gaps were within 0.1 eV of VASP's. Its effect on the slabs is untested.", "warnings": ["Nothing tests how far the two crystals would react in time, or whether this interface could be grown. Other faces, endings or oxygen contents can give very different values."], "caution": "Some of these results are doubtful; see the notes after them.", "substrate": {"formula": "AlP", "space_group": "F-43m", "lattice_lengths_A": [5.464, 5.464, 5.464], "face": "(110)", "cells_in_the_ending": 1, "outer_planes_before_relaxing": "AlP, AlP at 1.9 Å", "on_the_relaxed_bare_face": "each element's outermost atom lies at a depth of 0.0 Å for P and 0.6 Å for Al", "hse06_gap_eV": 2.27, "r2scan_rvv10_gap_without_spin_orbit_coupling_eV": 1.86, "spin_orbit_coupling_included": false, "bare_ionisation_energy_eV": 6.29, "bare_electron_affinity_eV": 4.02}, "film": {"formula": "Ba2ZrO4", "space_group": "I4/mmm", "lattice_lengths_A": [4.182, 4.182, 13.431], "face": "(001)", "cells_in_the_ending": 1, "outer_planes_before_relaxing": "BaO, ZrO₂ at 2.1 Å", "on_the_relaxed_bare_face": "each element's outermost atom lies at a depth of 0.0 Å for O, 0.1 Å for Ba and 2.1 Å for Zr", "note": "The lattice lengths are the unstrained crystal's, and the bare levels the strained film's.", "hse06_gap_eV": 4.61, "r2scan_rvv10_gap_without_spin_orbit_coupling_eV": 3.61, "spin_orbit_coupling_included": true, "bare_ionisation_energy_eV": 4.7, "bare_electron_affinity_eV": 0.09}, "fit": "6 cells of Ba₂ZrO₄(001) on 5 of AlP(110), with [2-10] along [1-11], in 105.5 Å² and 226 atoms; the film is strained by +3.3% and −2.6% in the plane and +0.1% along its normal", "values": {"valence_offset_eV": -0.46, "conduction_offset_eV": 1.88, "work_of_separation_J_per_m2": 0.71, "shortest_distance_across_A": 1.71, "interface_dipole_eV": -2.06, "alignment": "straddling (type I), with the lower conduction edge in AlP and the higher valence edge in AlP"}, "standard_errors": {}, "definitions": {"valence_offset_eV": "The film's valence edge less the substrate's.", "conduction_offset_eV": "The film's conduction edge less the substrate's.", "work_of_separation_J_per_m2": "The energy to part the interface into two relaxed slabs, with the film still strained.", "shortest_distance_across_A": "The shortest distance between an atom of the substrate and one of the film.", "interface_dipole_eV": "How far joining raises the film's levels against the substrate's, from where a common vacuum level puts them."}, "search": ["the learned potential PET-MAD, with D3's dispersion, relaxed 32 placings, and has a work of separation of 0.74 J/m² for this one", "AlP ends, before relaxing and in one cell of its face, in AlP, AlP at 1.9 Å", "Ba₂ZrO₄ ends, before relaxing and in one cell of its face, in BaO, ZrO₂ at 2.1 Å"], "other_endings": [], "bonding": "shortest distance across 1.71 Å (O–Al, the film's atom first); contacts within 1.17 times their covalent radii and 0.7 Å of both atoms' shortest: O–Al 0.9 per nm² at 1.71 Å, Ba–P 5.7 per nm² at 3.22–3.70 Å, Ba–Al 0.9 per nm² at 3.78 Å", "structure": {"cell_A": [[-7.727, 5.464, 0.0], [-3.863, -10.927, 0.0], [0.0, 0.0, 51.84]], "symbols": "Al P Al P Al P Al P Al P Al P Al P Al P Al P Al P Al P Al P Al P Al P Al P Al P Al P Al P Al P Al P Al P Al P Al P Al P Al P Al P Al P Al P Al P Al P Al P Al P Al P Al P Al P Al P Al P Al P Al P Al P Al P Al P Al P Al P Al P Al P Al P Al P Al P Al P O Ba Zr O O Ba O O Ba Zr O O Ba O O Ba Zr O O Ba O O Ba Zr O O Ba O O Ba Zr O O Ba O O Ba Zr O O Ba O O Ba Zr O O Ba O O Ba Zr O O Ba O O Ba Zr O O Ba O O Ba Zr O O Ba O O Ba Zr O O Ba O O Ba Zr O O Ba O O Ba Zr O O Ba O O Ba Zr O O Ba O O Ba Zr O O Ba O O Ba Zr O O Ba O O Ba Zr O O Ba O O Ba Zr O O Ba O", "substrate_atoms": 100, "positions_from_the_learned_potential_A": [[-5.8, -3.14, 7.41], [-7.73, -4.24, 6.8], [-7.73, -5.46, 8.82], [-5.8, -1.36, 8.92], [-5.79, -2.75, 10.85], [-7.73, -4.12, 10.82], [-7.73, -5.46, 12.76], [-5.8, -1.37, 12.76], [-5.8, -2.73, 14.69], [-7.73, -4.1, 14.69], [-7.73, -5.46, 16.63], [-5.8, -1.37, 16.63], [-5.8, -2.73, 18.56], [-7.73, -4.1, 18.56], [-7.73, -5.49, 20.45], [-5.79, -1.37, 20.49], [-5.79, -2.7, 22.45], [-7.73, -4.06, 22.36], [-7.71, -5.82, 23.84], [-5.82, -1.48, 24.44], [-5.8, 2.33, 7.41], [-7.73, 1.22, 6.8], [-7.73, 0.0, 8.82], [-5.8, 4.1, 8.92], [-5.79, 2.72, 10.85], [-7.73, 1.34, 10.82], [-7.73, 0.0, 12.76], [-9.66, -6.83, 12.76], [-5.8, 2.73, 14.69], [-7.73, 1.37, 14.69], [-7.73, 0.0, 16.63], [-9.66, -6.83, 16.63], [-5.8, 2.73, 18.56], [-7.73, 1.37, 18.56], [-7.72, -0.0, 20.45], [-5.8, 4.06, 20.52], [-5.74, 2.71, 22.5], [-7.73, 1.38, 22.4], [-7.76, -0.46, 23.79], [-5.76, 4.01, 24.53], [-1.94, -3.14, 7.41], [-3.87, -4.24, 6.8], [-3.86, -5.46, 8.82], [-1.93, -1.36, 8.92], [-1.93, -2.75, 10.85], [-3.86, -4.12, 10.82], [-3.86, -5.46, 12.76], [-1.93, -1.37, 12.76], [-1.93, -2.73, 14.69], [-3.86, -4.1, 14.69], [-3.86, -5.46, 16.63], [-1.93, -1.37, 16.63], [-1.93, -2.73, 18.56], [-3.86, -4.1, 18.56], [-3.88, -5.49, 20.43], [-1.94, -1.37, 20.49], [-1.94, -2.71, 22.44], [-3.87, -4.06, 22.34], [-3.86, -5.87, 23.75], [-1.95, -1.55, 24.44], [-5.8, -8.6, 7.41], [-3.87, 1.22, 6.8], [-3.86, 0.0, 8.82], [-5.8, -6.83, 8.92], [-5.79, -8.21, 10.85], [-3.86, 1.34, 10.82], [-3.86, 0.0, 12.76], [-5.8, -6.83, 12.76], [-5.8, -8.2, 14.69], [-3.86, 1.37, 14.69], [-3.86, 0.0, 16.63], [-5.8, -6.83, 16.63], [-5.8, -8.2, 18.56], [-3.86, 1.37, 18.56], [-3.86, 0.02, 20.52], [-5.8, -6.87, 20.53], [-5.83, -8.25, 22.49], [-3.86, 1.3, 22.53], [-3.89, -0.05, 24.54], [-5.78, -6.91, 24.48], [-9.66, -3.14, 7.41], [-3.87, -9.7, 6.8], [-3.86, -10.92, 8.82], [-9.66, -1.36, 8.92], [-9.66, -2.75, 10.85], [-3.86, -9.59, 10.82], [0.0, 0.0, 12.76], [-9.66, -1.37, 12.76], [-9.66, -2.73, 14.69], [-3.86, -9.56, 14.69], [0.0, 0.0, 16.63], [-9.66, -1.37, 16.63], [-9.66, -2.73, 18.56], [-3.86, -9.56, 18.56], [-7.72, 5.44, 20.45], [-9.66, -1.38, 20.5], [-9.7, -2.74, 22.45], [-3.87, -9.59, 22.41], [-7.75, 5.01, 23.9], [-9.71, -1.51, 24.5], [-5.0, -8.86, 45.04], [-7.88, -7.95, 44.92], [-4.99, -8.86, 42.98], [-3.06, 1.15, 42.98], [-5.97, -7.04, 42.96], [-7.88, -7.95, 40.97], [-4.99, -8.85, 40.83], [-7.88, -7.95, 38.37], [-4.98, -8.86, 38.24], [-7.88, -7.95, 36.25], [-5.95, -7.04, 36.25], [-3.05, 1.16, 36.25], [-4.98, -8.86, 34.27], [-7.88, -7.95, 34.13], [-5.16, -8.76, 31.73], [-7.83, -7.88, 31.51], [-4.94, -8.89, 29.58], [-3.06, 1.13, 29.46], [-5.92, -7.04, 29.44], [-7.71, -7.97, 27.27], [-4.68, -8.98, 27.58], [-3.07, -3.4, 45.04], [-5.94, -2.48, 44.92], [-3.05, -3.39, 42.98], [-4.99, -4.31, 42.98], [-4.04, -1.58, 42.96], [-5.95, -2.48, 40.97], [-3.06, -3.39, 40.83], [-5.95, -2.48, 38.37], [-3.05, -3.39, 38.24], [-5.95, -2.48, 36.25], [-4.02, -1.57, 36.25], [-4.99, -4.31, 36.25], [-3.05, -3.39, 34.27], [-5.95, -2.48, 34.13], [-3.19, -3.15, 31.66], [-6.02, -2.55, 31.52], [-3.11, -3.38, 29.5], [-5.03, -4.28, 29.55], [-4.09, -1.51, 29.16], [-6.05, -2.61, 27.5], [-2.98, -3.73, 27.52], [-5.0, 0.25, 45.04], [-7.88, 1.16, 44.92], [-4.99, 0.25, 42.98], [-6.92, -0.67, 42.98], [-5.97, 2.06, 42.96], [-7.88, 1.16, 40.97], [-4.99, 0.25, 40.83], [-7.88, 1.16, 38.37], [-4.98, 0.25, 38.24], [-7.88, 1.16, 36.25], [-5.95, 2.07, 36.25], [-6.92, -0.66, 36.25], [-4.98, 0.25, 34.27], [-7.88, 1.16, 34.13], [-5.01, 0.28, 31.62], [-7.93, 1.18, 31.52], [-4.99, 0.27, 29.66], [-6.86, -0.63, 29.41], [-5.89, 2.01, 29.08], [-8.21, 1.24, 27.36], [-3.86, 0.69, 26.09], [-6.93, 3.89, 45.04], [-2.08, -0.66, 44.92], [-6.92, 3.89, 42.98], [-1.13, -2.49, 42.98], [-4.04, -10.69, 42.96], [-2.09, -0.66, 40.97], [-6.92, 3.89, 40.83], [-2.09, -0.66, 38.37], [-6.92, 3.89, 38.24], [-2.09, -0.66, 36.25], [-4.02, -10.68, 36.25], [-1.12, -2.48, 36.25], [-6.92, 3.89, 34.27], [-2.09, -0.66, 34.13], [-6.8, 3.64, 31.66], [-2.02, -0.69, 31.52], [-6.88, 3.85, 29.46], [-1.12, -2.53, 29.51], [-4.0, -10.71, 29.87], [-1.96, -0.57, 27.48], [-7.09, 4.23, 27.53], [-6.93, -5.22, 45.04], [-9.81, -4.3, 44.92], [-6.92, -5.21, 42.98], [-8.85, -6.13, 42.98], [-7.9, -3.4, 42.96], [-9.81, -4.3, 40.97], [-6.92, -5.21, 40.83], [-9.81, -4.3, 38.37], [-6.92, -5.22, 38.24], [-9.81, -4.3, 36.25], [-7.88, -3.39, 36.25], [-8.85, -6.13, 36.25], [-6.92, -5.22, 34.27], [-9.81, -4.31, 34.13], [-6.93, -5.24, 31.66], [-9.74, -4.33, 31.5], [-6.95, -5.24, 29.45], [-8.85, -6.15, 29.55], [-7.91, -3.38, 29.53], [-9.84, -4.3, 27.42], [-6.99, -5.11, 27.43], [-8.86, -1.57, 45.04], [-4.01, -6.12, 44.92], [-8.85, -1.57, 42.98], [-3.06, -7.95, 42.98], [-2.11, -5.22, 42.96], [-4.02, -6.13, 40.97], [-8.86, -1.57, 40.83], [-4.02, -6.13, 38.37], [-8.85, -1.57, 38.24], [-4.02, -6.13, 36.25], [-2.09, -5.22, 36.25], [-3.05, -7.95, 36.25], [-8.85, -1.57, 34.27], [-4.02, -6.13, 34.13], [-8.62, -1.58, 31.73], [-4.1, -6.11, 31.51], [-8.86, -1.54, 29.57], [-3.03, -7.94, 29.73], [-2.14, -5.19, 29.84], [-3.96, -6.23, 27.49], [-8.99, -1.37, 27.58]], "relaxed_positions_A": [[-5.8, -3.14, 7.41], [-7.73, -4.24, 6.8], [-7.73, -5.46, 8.82], [-5.8, -1.36, 8.92], [-5.79, -2.75, 10.85], [-7.73, -4.12, 10.82], [-7.73, -5.46, 12.76], [-5.8, -1.37, 12.76], [-5.8, -2.73, 14.69], [-7.73, -4.1, 14.69], [-7.73, -5.46, 16.63], [-5.8, -1.37, 16.63], [-5.8, -2.73, 18.56], [-7.73, -4.1, 18.56], [-7.73, -5.49, 20.47], [-5.79, -1.37, 20.49], [-5.8, -2.69, 22.47], [-7.73, -4.06, 22.38], [-7.7, -5.78, 23.94], [-5.82, -1.47, 24.45], [-5.8, 2.33, 7.41], [-7.73, 1.22, 6.8], [-7.73, 0.0, 8.82], [-5.8, 4.1, 8.92], [-5.79, 2.72, 10.85], [-7.73, 1.34, 10.82], [-7.73, 0.0, 12.76], [-9.66, -6.83, 12.76], [-5.8, 2.73, 14.69], [-7.73, 1.37, 14.69], [-7.73, 0.0, 16.63], [-9.66, -6.83, 16.63], [-5.8, 2.73, 18.56], [-7.73, 1.37, 18.56], [-7.72, 0.0, 20.47], [-5.8, 4.06, 20.52], [-5.73, 2.73, 22.52], [-7.72, 1.39, 22.42], [-7.76, -0.44, 23.84], [-5.75, 4.0, 24.54], [-1.94, -3.14, 7.41], [-3.87, -4.24, 6.8], [-3.86, -5.46, 8.82], [-1.93, -1.36, 8.92], [-1.93, -2.75, 10.85], [-3.86, -4.12, 10.82], [-3.86, -5.46, 12.76], [-1.93, -1.37, 12.76], [-1.93, -2.73, 14.69], [-3.86, -4.1, 14.69], [-3.86, -5.46, 16.63], [-1.93, -1.37, 16.63], [-1.93, -2.73, 18.56], [-3.86, -4.1, 18.56], [-3.87, -5.48, 20.45], [-1.94, -1.37, 20.49], [-1.93, -2.7, 22.46], [-3.87, -4.05, 22.35], [-3.86, -5.83, 23.79], [-1.96, -1.52, 24.45], [-5.8, -8.6, 7.41], [-3.87, 1.22, 6.8], [-3.86, 0.0, 8.82], [-5.8, -6.83, 8.92], [-5.79, -8.21, 10.85], [-3.86, 1.34, 10.82], [-3.86, 0.0, 12.76], [-5.8, -6.83, 12.76], [-5.8, -8.2, 14.69], [-3.86, 1.37, 14.69], [-3.86, 0.0, 16.63], [-5.8, -6.83, 16.63], [-5.8, -8.2, 18.56], [-3.86, 1.37, 18.56], [-3.86, 0.03, 20.54], [-5.8, -6.87, 20.53], [-5.83, -8.23, 22.51], [-3.86, 1.31, 22.54], [-3.9, -0.04, 24.58], [-5.77, -6.91, 24.5], [-9.66, -3.14, 7.41], [-3.87, -9.7, 6.8], [-3.86, -10.92, 8.82], [-9.66, -1.36, 8.92], [-9.66, -2.75, 10.85], [-3.86, -9.59, 10.82], [0.0, 0.0, 12.76], [-9.66, -1.37, 12.76], [-9.66, -2.73, 14.69], [-3.86, -9.56, 14.69], [0.0, 0.0, 16.63], [-9.66, -1.37, 16.63], [-9.66, -2.73, 18.56], [-3.86, -9.56, 18.56], [-7.73, 5.45, 20.47], [-9.66, -1.38, 20.5], [-9.69, -2.74, 22.46], [-3.87, -9.58, 22.43], [-7.74, 5.03, 23.96], [-9.71, -1.51, 24.5], [-5.0, -8.86, 45.07], [-7.88, -7.95, 44.95], [-4.99, -8.86, 43.01], [-3.06, 1.15, 43.01], [-5.97, -7.05, 42.99], [-7.88, -7.95, 41.0], [-4.99, -8.86, 40.86], [-7.88, -7.95, 38.4], [-4.99, -8.86, 38.26], [-7.88, -7.95, 36.28], [-5.95, -7.04, 36.28], [-3.06, 1.16, 36.28], [-4.99, -8.86, 34.29], [-7.88, -7.95, 34.16], [-5.14, -8.77, 31.73], [-7.83, -7.89, 31.54], [-4.94, -8.89, 29.61], [-3.07, 1.14, 29.49], [-5.91, -7.04, 29.47], [-7.68, -7.98, 27.33], [-4.74, -8.97, 27.59], [-3.07, -3.4, 45.07], [-5.95, -2.48, 44.95], [-3.06, -3.39, 43.01], [-4.99, -4.31, 43.01], [-4.04, -1.58, 42.99], [-5.95, -2.48, 41.0], [-3.06, -3.39, 40.86], [-5.95, -2.48, 38.4], [-3.05, -3.4, 38.26], [-5.95, -2.48, 36.28], [-4.02, -1.57, 36.28], [-4.99, -4.31, 36.28], [-3.05, -3.4, 34.29], [-5.95, -2.49, 34.16], [-3.17, -3.19, 31.67], [-6.01, -2.55, 31.54], [-3.1, -3.38, 29.52], [-5.03, -4.28, 29.55], [-4.09, -1.51, 29.21], [-6.08, -2.62, 27.53], [-2.96, -3.72, 27.53], [-5.0, 0.25, 45.07], [-7.88, 1.16, 44.95], [-4.99, 0.25, 43.01], [-6.92, -0.67, 43.01], [-5.97, 2.06, 42.99], [-7.88, 1.16, 41.0], [-4.99, 0.25, 40.86], [-7.88, 1.16, 38.4], [-4.99, 0.25, 38.26], [-7.88, 1.16, 36.28], [-5.95, 2.07, 36.28], [-6.92, -0.66, 36.28], [-4.99, 0.25, 34.29], [-7.88, 1.16, 34.16], [-5.01, 0.28, 31.65], [-7.95, 1.18, 31.55], [-4.99, 0.27, 29.69], [-6.87, -0.63, 29.44], [-5.89, 2.0, 29.11], [-8.17, 1.2, 27.45], [-3.9, 0.67, 26.13], [-6.93, 3.89, 45.07], [-2.08, -0.66, 44.95], [-6.92, 3.89, 43.01], [-1.13, -2.49, 43.01], [-4.04, -10.69, 42.99], [-2.09, -0.66, 41.0], [-6.93, 3.89, 40.86], [-2.09, -0.66, 38.4], [-6.92, 3.89, 38.26], [-2.09, -0.66, 36.28], [-4.02, -10.68, 36.28], [-1.12, -2.49, 36.28], [-6.92, 3.89, 34.29], [-2.09, -0.66, 34.16], [-6.81, 3.67, 31.66], [-2.02, -0.7, 31.55], [-6.88, 3.85, 29.49], [-1.12, -2.53, 29.54], [-3.99, -10.71, 29.85], [-1.96, -0.58, 27.53], [-7.1, 4.22, 27.54], [-6.93, -5.22, 45.07], [-9.81, -4.3, 44.95], [-6.92, -5.22, 43.01], [-8.86, -6.13, 43.01], [-7.9, -3.4, 42.99], [-9.82, -4.31, 41.0], [-6.93, -5.21, 40.86], [-9.81, -4.31, 38.4], [-6.92, -5.22, 38.26], [-9.81, -4.31, 36.28], [-7.88, -3.4, 36.28], [-8.85, -6.13, 36.28], [-6.92, -5.22, 34.29], [-9.81, -4.31, 34.16], [-6.92, -5.24, 31.67], [-9.74, -4.34, 31.53], [-6.94, -5.25, 29.48], [-8.85, -6.15, 29.56], [-7.9, -3.39, 29.56], [-9.84, -4.3, 27.5], [-7.01, -5.11, 27.44], [-8.86, -1.58, 45.07], [-4.01, -6.13, 44.95], [-8.85, -1.57, 43.01], [-3.06, -7.96, 43.01], [-2.11, -5.22, 42.99], [-4.02, -6.13, 41.0], [-8.86, -1.57, 40.86], [-4.02, -6.13, 38.4], [-8.85, -1.57, 38.26], [-4.02, -6.13, 36.28], [-2.09, -5.22, 36.28], [-3.06, -7.95, 36.28], [-8.85, -1.57, 34.29], [-4.02, -6.13, 34.16], [-8.64, -1.58, 31.74], [-4.1, -6.11, 31.53], [-8.85, -1.55, 29.61], [-3.03, -7.95, 29.71], [-2.14, -5.2, 29.8], [-3.94, -6.22, 27.55], [-8.94, -1.41, 27.59]], "largest_force_eV_per_A": 0.055}, "notes_on_the_results": {"warnings": ["The joined cell has rearranged, moving an atom of O in Ba₂ZrO₄ by 1.7 Å, and another search could end elsewhere.", "The crystals have begun to react or mix, and the values include that. These atoms have lost at least half of their shortest bonds to their own crystal, and are bonded to the other: 1 O of Ba₂ZrO₄ (from Zr to Al)."]}, "run_times": ["structure search with the learned potential PET-MAD and D3 (226 atoms): 426 s on 16 vCPUs (AMD EPYC).", "r²SCAN+rVV10 potentials and edges of a bulk crystal in our DFT code, 2 runs (2 to 7 atoms): 8 to 12 s each on 16 vCPUs (AMD EPYC).", "HSE06 band edges of a bulk crystal in our DFT code, 2 runs (2 to 7 atoms): 4 to 9 s each on 16 vCPUs (AMD EPYC).", "r²SCAN+rVV10 relaxation of a slab in our DFT code, 3 runs (100 to 226 atoms): 23 to 882 s each on 16 vCPUs (AMD EPYC, Intel Xeon).", "r²SCAN+rVV10 single point of a slab in our DFT code, 3 runs (100 to 226 atoms): 122 to 493 s each on 16 vCPUs (Intel Xeon)."]}